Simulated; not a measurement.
{"formula": "TaSbF10", "space_group": "P-1", "property": "phonon spectrum", "method": {"name": "harmonic phonons by finite displacements in r²SCAN+rVV10", "program": "The DFT code for the forces and phonopy 4.13 for the interpolation, with our own scripts for the force constants and sums", "known_error": "In our tests of r²SCAN on insulators without moments, the highest optical frequency at Γ, without any longitudinal shift, was typically 1.3% from the measured one (91 crystals) and the entropy at 298 K 1.2% (62), with nine in ten within about 6 and 4%, but one soft polar mode was 30% too low."}, "notes": ["The force constants are from frozen waves at 8 distinct wavevectors, on a superlattice that is at least 11 Å across.", "The LO–TO splitting is from Born charges and ε∞ found by perturbation theory with r²SCAN.", "The optical frequencies at Γ are without the shift of the longitudinal modes.", "The sums over the modes are given whether or not the crystal survives to each temperature, and leave out anharmonicity and thermal expansion.", "An instability between the calculated wavevectors could be missed, as could a weak one to a uniform strain.", "The Debye temperature is that of a Debye spectrum with the same mean frequency, and can lie far from the usual one, which rests on the sound waves.", "The dispersion's lines are in the reciprocal axes of the conventional cell, and run from Γ up to the wave that doubles the primitive cell. A point with * is interpolated, which is least sure for the lowest branches, and can make a real mode imaginary. At ζ = 0 the longitudinal modes have their shift for that direction.", "Wavevectors q are in the reciprocal axes of the conventional cell.", "The values leave out spin–orbit coupling.", "The remaining notes are on the crystal's structure and ground state.", "The gap of a halide in r²SCAN+rVV10 is typically 25 to 35% too narrow, by our tests."], "caution": "Some of these results are doubtful; see the notes after them.", "values": {"has_imaginary_modes": false, "highest_frequency_cm-1": 773, "optical_frequencies_at_gamma_cm-1": [40, 51, 52, 53, 56, 69, 73, 78, 78, 82, 97, 109, 116, 125, 135, 136, 142, 144, 148, 155, 160, 171, 176, 178, 180, 188, 191, 195, 197, 202, 208, 220, 224, 230, 237, 241, 245, 254, 264, 265, 271, 272, 280, 282, 288, 302, 309, 312, 317, 479, 480, 535, 542, 641, 644, 655, 668, 677, 680, 688, 690, 694, 696, 701, 720, 721, 722, 767, 769], "highest_longitudinal_frequency_at_gamma_cm-1": 773, "frequencies_at_zone_boundary_cm-1": {"q = (0, 1/2, 0)": [19, 26, 41, 45, 49, 57, 60, 63, 67, 74, 77, 78, 87, 103, 104, 110, 122, 134, 134, 142, 146, 147, 156, 157, 168, 172, 173, 184, 185, 191, 200, 200, 208, 210, 226, 227, 234, 243, 244, 253, 263, 264, 268, 272, 275, 275, 288, 291, 303, 310, 313, 318, 479, 480, 538, 565, 643, 646, 666, 671, 678, 679, 687, 693, 700, 705, 715, 716, 721, 722, 769, 772], "q = (0, 0, 1/2)": [23, 24, 35, 35, 37, 45, 47, 59, 72, 77, 77, 81, 85, 101, 110, 118, 121, 131, 133, 136, 148, 151, 156, 164, 167, 169, 180, 182, 187, 188, 194, 194, 202, 221, 222, 226, 234, 240, 248, 249, 255, 264, 269, 269, 276, 278, 284, 290, 292, 311, 317, 321, 479, 479, 538, 543, 641, 645, 669, 672, 680, 680, 688, 691, 692, 701, 720, 722, 724, 734, 768, 768], "q = (0, 1/2, 1/2)": [23, 35, 37, 41, 48, 48, 65, 67, 71, 73, 79, 83, 91, 105, 105, 108, 119, 124, 131, 145, 146, 147, 153, 162, 166, 169, 174, 179, 184, 190, 197, 200, 204, 214, 225, 232, 238, 241, 241, 251, 266, 267, 268, 269, 276, 276, 287, 292, 293, 305, 318, 322, 479, 479, 546, 555, 640, 650, 664, 678, 678, 681, 688, 690, 693, 706, 713, 721, 722, 726, 767, 772], "q = (1/2, 0, 1/2)": [44, 51, 51, 52, 58, 62, 66, 72, 72, 83, 91, 91, 108, 109, 115, 123, 127, 130, 138, 141, 142, 144, 151, 154, 165, 173, 180, 183, 187, 193, 203, 208, 221, 223, 227, 227, 229, 231, 239, 239, 252, 254, 265, 274, 276, 279, 287, 291, 301, 305, 310, 317, 504, 508, 528, 532, 639, 641, 661, 662, 677, 681, 684, 689, 697, 705, 705, 709, 745, 752, 761, 763], "q = (1/2, 1/2, 0)": [45, 50, 54, 60, 61, 62, 63, 68, 69, 72, 84, 88, 106, 111, 121, 123, 130, 130, 135, 140, 148, 149, 155, 157, 169, 172, 182, 182, 183, 192, 198, 209, 211, 220, 226, 227, 228, 235, 239, 244, 245, 260, 271, 272, 279, 280, 284, 288, 301, 306, 309, 318, 507, 509, 526, 531, 639, 640, 659, 666, 678, 682, 684, 689, 695, 701, 703, 708, 744, 747, 763, 766], "q = (1/2, 0, 0)": [47, 47, 48, 55, 58, 64, 68, 68, 81, 82, 93, 95, 101, 110, 114, 119, 127, 131, 138, 139, 141, 144, 153, 153, 167, 176, 181, 183, 185, 196, 205, 208, 220, 221, 226, 226, 231, 233, 237, 238, 253, 256, 264, 274, 276, 282, 284, 290, 301, 306, 310, 317, 504, 507, 525, 537, 640, 640, 660, 664, 678, 681, 683, 691, 695, 699, 709, 710, 746, 751, 762, 762], "q = (1/2, 1/2, 1/2)": [50, 50, 53, 54, 57, 59, 67, 68, 71, 74, 88, 88, 104, 108, 121, 123, 129, 130, 135, 141, 146, 146, 159, 160, 169, 170, 179, 181, 185, 196, 205, 206, 210, 214, 223, 228, 232, 235, 239, 243, 244, 261, 271, 271, 280, 280, 284, 288, 301, 305, 309, 318, 506, 510, 526, 531, 638, 640, 659, 666, 678, 682, 685, 687, 699, 701, 702, 707, 745, 745, 762, 766]}, "dispersion_cm-1": {"(ζ, 0, 0)": {"ζ = 0": [0, 0, 0, 40, 51, 52, 53, 56, 69, 73, 78, 79, 82, 97, 112, 116, 129, 136, 138, 144, 148, 148, 160, 169, 171, 176, 178, 183, 188, 191, 197, 201, 208, 216, 224, 226, 231, 238, 241, 245, 254, 265, 271, 272, 280, 281, 282, 288, 302, 310, 313, 317, 480, 509, 535, 547, 642, 644, 655, 668, 680, 685, 690, 691, 694, 700, 703, 720, 722, 748, 767, 769], "ζ = 1/4*": [25, 28, 42, 50, 54, 60, 61, 68, 72, 75, 80, 83, 91, 100, 119, 125, 131, 133, 136, 139, 142, 147, 152, 165, 166, 174, 181, 184, 187, 194, 202, 209, 210, 216, 222, 225, 232, 236, 240, 248, 250, 263, 266, 275, 278, 280, 285, 288, 301, 309, 311, 317, 489, 510, 532, 542, 641, 641, 656, 667, 679, 682, 686, 690, 696, 700, 704, 717, 733, 750, 764, 766], "ζ = 1/2": [47, 47, 48, 55, 58, 64, 68, 68, 81, 82, 93, 95, 101, 110, 114, 119, 127, 131, 138, 139, 141, 144, 153, 153, 167, 176, 181, 183, 185, 196, 205, 208, 220, 221, 226, 226, 231, 233, 237, 238, 253, 256, 264, 274, 276, 282, 284, 290, 301, 306, 310, 317, 504, 507, 525, 537, 640, 640, 660, 664, 678, 681, 683, 691, 695, 699, 709, 710, 746, 751, 762, 762]}, "(0, ζ, 0)": {"ζ = 0": [0, 0, 0, 40, 51, 52, 53, 56, 69, 73, 78, 78, 82, 97, 109, 116, 125, 136, 136, 144, 148, 148, 155, 162, 171, 176, 178, 181, 188, 191, 197, 201, 208, 209, 224, 226, 235, 241, 245, 245, 261, 264, 265, 271, 272, 282, 288, 294, 302, 310, 312, 317, 479, 480, 535, 565, 644, 646, 666, 668, 679, 680, 690, 694, 695, 700, 718, 720, 721, 722, 769, 772], "ζ = 1/4*": [14, 16, 31, 41, 52, 54, 57, 63, 65, 71, 77, 78, 85, 103, 107, 112, 124, 134, 135, 142, 147, 149, 156, 159, 171, 173, 175, 182, 186, 191, 198, 200, 209, 210, 224, 226, 236, 241, 245, 249, 261, 264, 266, 272, 273, 279, 287, 293, 303, 310, 313, 318, 479, 480, 537, 565, 643, 646, 666, 669, 679, 680, 688, 693, 697, 703, 717, 718, 721, 721, 769, 772], "ζ = 1/2": [19, 26, 41, 45, 49, 57, 60, 63, 67, 74, 77, 78, 87, 103, 104, 110, 122, 134, 134, 142, 146, 147, 156, 157, 168, 172, 173, 184, 185, 191, 200, 200, 208, 210, 226, 227, 234, 243, 244, 253, 263, 264, 268, 272, 275, 275, 288, 291, 303, 310, 313, 318, 479, 480, 538, 565, 643, 646, 666, 671, 678, 679, 687, 693, 700, 705, 715, 716, 721, 722, 769, 772]}, "(0, 0, ζ)": {"ζ = 0": [0, 0, 0, 40, 51, 52, 53, 56, 73, 73, 78, 78, 82, 97, 109, 116, 125, 135, 136, 142, 144, 148, 155, 161, 171, 177, 178, 180, 188, 191, 197, 197, 202, 208, 222, 224, 237, 241, 245, 248, 256, 264, 265, 271, 275, 282, 283, 288, 302, 312, 315, 317, 479, 480, 535, 546, 642, 644, 668, 674, 680, 681, 690, 690, 694, 697, 720, 721, 722, 736, 767, 769], "ζ = 1/4*": [14, 15, 21, 38, 46, 48, 53, 56, 72, 74, 78, 81, 83, 99, 109, 117, 124, 133, 134, 139, 146, 150, 157, 159, 172, 175, 176, 181, 186, 191, 194, 196, 202, 214, 222, 225, 238, 239, 247, 248, 255, 263, 267, 270, 275, 280, 284, 289, 297, 312, 315, 320, 479, 479, 536, 545, 642, 644, 668, 673, 679, 680, 689, 690, 693, 699, 721, 721, 722, 735, 767, 768], "ζ = 1/2": [23, 24, 35, 35, 37, 45, 47, 59, 72, 77, 77, 81, 85, 101, 110, 118, 121, 131, 133, 136, 148, 151, 156, 164, 167, 169, 180, 182, 187, 188, 194, 194, 202, 221, 222, 226, 234, 240, 248, 249, 255, 264, 269, 269, 276, 278, 284, 290, 292, 311, 317, 321, 479, 479, 538, 543, 641, 645, 669, 672, 680, 680, 688, 691, 692, 701, 720, 722, 724, 734, 768, 768]}}, "density_of_states": {"bin_width_cm-1": 40, "percent_of_modes": [2, 12, 7, 11, 10, 10, 10, 9, 0, 0, 0, 0, 2, 3, 0, 1, 6, 10, 3, 3]}, "mean_frequency_cm-1": 309, "mean_frequency_by_element_cm-1": {"Ta": 173, "Sb": 247, "F": 329}, "debye_temperature_of_the_mean_frequency_K": 593, "widest_gap_cm-1": 156, "branch_groups": [{"branches": 52, "range_cm-1": [0, 322], "kinetic_energy_percent": {"F": 81, "Ta": 10}}, {"branches": 2, "range_cm-1": [478, 515], "kinetic_energy_percent": {"F": 99}}, {"branches": 2, "range_cm-1": [525, 569], "kinetic_energy_percent": {"F": 98}}, {"branches": 14, "range_cm-1": [638, 752], "kinetic_energy_percent": {"F": 88}}, {"branches": 2, "range_cm-1": [761, 773], "kinetic_energy_percent": {"F": 94}}], "zero_point_energy_meV_per_atom": 57.5, "vibrational_free_energy_meV_per_atom": {"50 K": 57, "100 K": 54, "200 K": 39, "298 K": 16, "600 K": -91, "1000 K": -290}, "vibrational_entropy_J_per_K_mol_atoms": {"50 K": 3.3, "100 K": 8.9, "200 K": 18.7, "298 K": 26.0, "600 K": 41.3, "1000 K": 53.6}, "isochoric_heat_capacity_J_per_K_mol_atoms": {"50 K": 5.4, "100 K": 11.1, "200 K": 17.0, "298 K": 20.0, "600 K": 23.3, "1000 K": 24.3}, "isochoric_specific_heat_at_298_K_J_per_g_K": 0.486, "mean_on_site_force_constant_N_per_m": {"Ta": 790, "Sb": 802, "F": 181}, "rms_displacement_along_one_axis_at_298_K_Å": {"Ta": 0.116, "Sb": 0.113, "F": 0.158}, "rms_displacement_along_one_axis_at_0_K_Å": {"Ta": 0.036, "Sb": 0.037, "F": 0.07}, "rms_displacement_by_axis_at_298_K_Å": {"Ta": {"a": 0.109, "b": 0.113, "c": 0.121}, "Sb": {"a": 0.111, "b": 0.108, "c": 0.117}, "F": {"a": 0.157, "b": 0.155, "c": 0.16}}}, "structure": {"cell": {"a": 5.563, "b": 7.283, "c": 9.018, "alpha": 86.27, "beta": 72.08, "gamma": 79.37}, "sites": [["Ta", "2i", 0.1703, 0.3708, 0.2168], ["Sb", "2i", 0.4792, 0.2258, 0.6756], ["F", "2i", 0.0158, 0.7821, 0.8334], ["F", "2i", 0.0785, 0.3318, 0.4304], ["F", "2i", 0.2181, 0.5311, 0.0445], ["F", "2i", 0.1726, 0.4281, 0.7135], ["F", "2i", 0.2182, 0.9443, 0.3483], ["F", "2i", 0.283, 0.0619, 0.6421], ["F", "2i", 0.3485, 0.5751, 0.2842], ["F", "2i", 0.3743, 0.1916, 0.8914], ["F", "2i", 0.4326, 0.6917, 0.5305], ["F", "2i", 0.4838, 0.2207, 0.166]], "relaxed_in": "r²SCAN+rVV10", "starting_structure": "a guess, made by putting other elements into another crystal's structure, and relaxing or resizing it with learned potentials"}, "ground_state": {"method": "r²SCAN+rVV10", "program": "dft", "energy_above_hull_meV_per_atom": 2, "magnetic_order": "none"}, "notes_on_the_results": {"notes": ["The zone's boundary is listed only where a wave doubles the cell. The softest mode there has 41% of its kinetic energy on F, 37% on Ta and 22% on Sb, and moves the atoms mostly along a. F moves furthest.", "The displacements are rough, since they rest on long waves that slide layers, chains or molecules past one another.", "The remaining notes are on the crystal's structure and ground state.", "The crystal's relaxation moved far from the starting structure."]}, "run_times": {"this_property": ["r²SCAN+rVV10 single point, 334 runs: from 5 s (24 atoms, 32 k-points) to 28 s (48 atoms, 16 k-points) on 16 vCPUs (AMD EPYC), summing to 95 min.", "r²SCAN DFPT permittivity and Born charges with their ground state (24 atoms, 32 k-points, further k-points of its own for the field's response): 20 s on 16 vCPUs (AMD EPYC).", "phonopy, phonon spectrum and thermal properties from given force constants (24 atoms): 12 s on 4 vCPUs (AMD EPYC).", "phonopy, phonon density of states from given force constants (24 atoms): 4 s on 4 vCPUs (AMD EPYC).", "phonopy, phonon dispersion from given force constants (24 atoms): 3 s on 4 vCPUs (AMD EPYC).", "Together these used 26 vCPU-hours."]}}